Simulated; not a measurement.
{"property": "segregation of a dopant, solute or vacancy to a planar fault", "host": "W", "host_structure": "bcc", "fault": "coherent twin boundary on (1 1 2)", "guest": "Ni on a site of W", "series": ["Guests on sites of W at the coherent twin boundary on (1 1 2) in bcc W"], "definition": "A segregation energy is that of the cell with the guest at a site, less that with it at the reference, 9.1 Å from the fault's middle. A negative one means that the fault binds the guest. The crystal is mirrored across the boundary.", "method": "r²SCAN, with plane waves and PAW, in a fixed periodic cell of 168 sites, in which the faults lie 18 Å apart and the guest 9.0 Å from its images. The learned potential PET-MAD, which knows no charge, relaxed 15 starts, with the guest or its neighbours pushed off each site. r²SCAN relaxed every atom, from each ideal site, keeping each start's symmetry, with each grain's centre held sideways, and also the joint centre of the two twin planes. The plane waves faded out smoothly about a cutoff of 480 eV, with Gaussian smearing of 0.2 eV, and energies are taken to zero width. It was relaxed on 4×4×1 k-points, and its energy is on 7×7×2. The DFT code's search for lower electronic states ran on each final structure, on the coarser mesh, and included magnetic ones. PBEsol and RPBE repeated the main sites as single points on r²SCAN's structures, at 360 and 360 eV. The structures were scaled by 0.995 for PBEsol and 1.009 for RPBE, which brings the pure host to that functional's own volume. There is no spin–orbit coupling, and no vibration or temperature. Neighbours are listed out to 3.35 Å, or to 1.22 times the nearest one's distance if that is more.", "known_errors": "These segregation energies haven't been checked against measurements. Wider or longer cells, or denser k-meshes, moved the energies of ten substitutional solutes in nonmagnetic elemental metals by 0.005 eV (5%) on average, and at most by 0.02. Larger cells weren't tried in compounds. A search with three times the starts and no symmetry changed one of 13 cases drawn at random, none of them an interstitial, by over 0.01 eV. That was Ni in TiN, by 0.06, which can leave its site in several directions. A metal's expansion is an estimate, corrected by the finer mesh's stress and a guessed stiffness, and can differ by 0.05 Å from its relaxed structure's.", "segregation_energy_on_the_site_nearest_the_fault's_middle_eV": {"r2SCAN": -0.138, "PBEsol": -0.125, "RPBE": -0.116}, "agreement": "The methods agree on the sign. They span 0.022, or 17% of their mean size.", "lowest_site_near_the_fault": {"height_ang": -1.37, "segregation_energy_eV": {"r2SCAN": -0.636, "PBEsol": -0.585, "RPBE": -0.564}}, "sites": [{"height_ang": 0.0, "segregation_energy_eV": {"r2SCAN": -0.138, "PBEsol": -0.125, "RPBE": -0.116}, "r2SCAN": {"without_the_guest": {"neighbours_ang": "2 W at 2.744, 6 W at 2.787, 4 W at 3.190, 2 W at 3.215", "bader_charge_e": 0.02}, "neighbours_ang": "1 W at 2.704, 2 W at 2.736, 4 W at 2.784, 1 W at 2.791, 4 W at 3.115, 2 W at 3.230", "move_off_the_site_ang": 0.07, "bader_charge_e": -0.33, "segregation_on_the_coarser_mesh_eV": -0.149}}, {"height_ang": -1.37, "segregation_energy_eV": {"r2SCAN": -0.636, "PBEsol": -0.585, "RPBE": -0.564}, "r2SCAN": {"without_the_guest": {"neighbours_ang": "1 W at 2.721, 2 W at 2.729, 3 W at 2.743, 2 W at 2.788, 1 W at 3.154, 2 W at 3.161, 2 W at 3.190", "bader_charge_e": -0.02}, "neighbours_ang": "1 W at 2.656, 2 W at 2.672, 1 W at 2.699, 1 W at 2.715, 1 W at 2.741, 2 W at 2.823, 1 W at 3.024, 2 W at 3.100, 2 W at 3.181", "move_off_the_site_ang": 0.08, "bader_charge_e": -0.4, "segregation_on_the_coarser_mesh_eV": -0.651}}, {"height_ang": -2.63, "segregation_energy_eV": {"r2SCAN": -0.088}, "r2SCAN": {"without_the_guest": {"neighbours_ang": "2 W at 2.729, 3 W at 2.743, 2 W at 2.752, 1 W at 2.785, 4 W at 3.163, 1 W at 3.172, 1 W at 3.215", "bader_charge_e": 0.0}, "neighbours_ang": "1 W at 2.675, 2 W at 2.710, 1 W at 2.718, 2 W at 2.748, 1 W at 2.778, 1 W at 2.804, 1 W at 3.064, 2 W at 3.089, 2 W at 3.153, 1 W at 3.271", "move_off_the_site_ang": 0.08, "bader_charge_e": -0.34, "segregation_on_the_coarser_mesh_eV": -0.108}}, {"height_ang": -7.81, "segregation_energy_eV": {"r2SCAN": 0.013}, "r2SCAN": {"without_the_guest": {"neighbours_ang": "7 W at 2.745, 1 W at 2.749, 6 W at 3.170", "bader_charge_e": 0.0}, "neighbours_ang": "1 W at 2.729, 5 W at 2.736, 2 W at 2.740, 1 W at 3.122, 3 W at 3.129, 2 W at 3.137", "move_off_the_site_ang": 0.0, "bader_charge_e": -0.32, "segregation_on_the_coarser_mesh_eV": 0.013}}, {"height_ang": -9.11, "role": "the reference", "stands_at_eV": 0.0, "r2SCAN": {"without_the_guest": {"neighbours_ang": "8 W at 2.745, 6 W at 3.169", "bader_charge_e": 0.0}, "neighbours_ang": "8 W at 2.737, 2 W at 3.124, 4 W at 3.132", "move_off_the_site_ang": 0.0, "bader_charge_e": -0.32}}], "relaxation_volume_at_the_reference_from_the_cell's_pressure_r2SCAN_ang3": -3.9, "clean_fault_r2SCAN": {"energy_mJ_per_m2": 827, "expansion_along_the_normal_ang": 0.09, "volume_for_each_site_ang3": 16.0}, "perfect_crystal_r2SCAN": {"space_group": "Im-3m (229)", "unstrained_cell_to_which_the_indices_refer": {"a_ang": 3.169, "b_ang": 3.169, "c_ang": 3.169, "alpha": 90.0, "beta": 90.0, "gamma": 90.0}, "bulk_modulus_at_fixed_shape_and_sites_GPa": 319}, "structures_r2SCAN": {"about": "The atoms are those nearest the guest, in Å from it, with z along the fault's normal.", "cell_ang": [[0.0, -8.963, 0.0], [8.233, 4.482, 0.0], [0.0, 0.0, 36.425]], "at_a_height_of_0.0_ang": ["Ni 0.000 0.000 0.000", "W -2.704 0.000 0.000", "W -0.816 0.000 -2.611", "W -0.816 0.000 2.611", "W 1.006 -2.219 -1.346", "W 1.006 -2.219 1.346", "W 1.006 2.219 -1.346", "W 1.006 2.219 1.346", "W 2.791 0.000 0.000", "W -1.721 2.222 -1.344", "W -1.721 2.222 1.344", "W -1.721 -2.222 -1.344", "W -1.721 -2.222 1.344", "W 1.898 0.000 -2.613", "W 1.898 0.000 2.613", "W -3.573 0.000 -2.621", "W -3.573 0.000 2.621", "W 0.080 4.482 0.000", "W 0.092 -2.238 -3.924", "W 0.092 -2.238 3.924", "W 0.092 2.238 -3.924", "W 0.092 2.238 3.924", "W 3.747 -2.238 -1.369", "W 3.747 -2.238 1.369", "W 3.747 2.238 -1.369", "W 3.747 2.238 1.369"], "at_the_reference": ["Ni 0.000 0.000 0.000", "W -0.913 0.000 -2.577", "W 0.913 0.000 2.577", "W 2.737 0.000 0.001", "W -2.737 0.000 -0.001", "W -0.913 2.238 1.286", "W 0.913 2.238 -1.286", "W -0.913 -2.238 1.286", "W 0.913 -2.238 -1.286", "W -1.804 0.000 2.550", "W 1.804 0.000 -2.550", "W -1.809 2.216 -1.276", "W 1.809 2.216 1.276", "W -1.809 -2.216 -1.276", "W 1.809 -2.216 1.276", "W 0.007 2.238 3.873", "W -0.007 2.238 -3.873", "W 0.007 -2.238 3.873", "W -0.007 -2.238 -3.873", "W -3.653 -2.239 1.289", "W 3.653 2.239 -1.289", "W -3.653 2.239 1.289", "W 3.653 -2.239 -1.289", "W 3.660 0.000 2.578", "W -3.660 0.000 -2.578", "W 0.000 -4.482 0.000"]}, "run_times": ["r²SCAN relaxation of the perfect crystal, in the DFT code (1 atoms): 11 s on 8 vCPUs (AMD EPYC).", "a search of a boundary's structures on the learned potential PET-MAD (28 atoms): 39 s on 16 vCPUs (Intel Xeon).", "r²SCAN relaxation of a fault, with single points of it and of the perfect crystal, in the DFT code (28 atoms): 978 s on 16 vCPUs (AMD EPYC).", "a search of a guest's sites and forms on the learned potential PET-MAD (168 atoms): 85 s on 16 vCPUs (AMD EPYC).", "r²SCAN runs of the wide cell without a guest, in the DFT code, 2 runs (168 atoms): 346 to 742 s each on 16 vCPUs (AMD EPYC, AMD EPYC 9755).", "r²SCAN relaxation and single point of a guest at one site, in the DFT code, 5 runs (168 atoms): 2,966 to 7,037 s each on 32 vCPUs (AMD EPYC 9755, Intel Xeon).", "PBEsol search for the perfect crystal's volume, in the DFT code (1 atoms): 5 s on 8 vCPUs (AMD EPYC).", "PBEsol single points on r²SCAN's structures, in the DFT code, 3 runs (168 atoms): 2,286 to 3,002 s each on 16 vCPUs (Intel Xeon).", "RPBE search for the perfect crystal's volume, in the DFT code (1 atoms): 5 s on 8 vCPUs (AMD EPYC).", "RPBE single points on r²SCAN's structures, in the DFT code, 3 runs (168 atoms): 1,600 to 2,470 s each on 16 vCPUs (AMD EPYC, Intel Xeon, Intel Xeon 6975P-C)."]}